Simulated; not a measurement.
{"formula": "CaCeI6", "space_group": "C2/c", "property": "Bader charges", "method": {"name": "r²SCAN+rVV10, with Bader's analysis of the density", "program": "our DFT code", "known_error": "In our tests on over 100 crystals, our DFT code's and VASP's mean charges of an element differed by 0.01 e in the median, and by about 0.3 e at most, in perchlorates, where our DFT code's match a calculation with all the electrons."}, "notes": ["A Bader charge is not an oxidation state: in a salt it's usually smaller, and in an alloy it also counts how the atoms share the space.", "Our own script averages the atoms' charges, and gives any maximum of the density on a bond between two like atoms of a non-metal or metalloid to those atoms.", "The values leave out spin–orbit coupling.", "The remaining notes are on the crystal's structure and ground state.", "r²SCAN leaves the 4f electron of trivalent Ce at the Fermi level, which can make an insulator a metal. A partly filled 4f shell has several states in r²SCAN, and a calculation can end in one that is up to 0.1 eV per atom above the lowest."], "caution": "The crystal's structure or ground state is in some doubt; see the notes after the results.", "structure": {"cell": {"a": 7.595, "b": 13.139, "c": 14.147, "beta": 100.29}, "sites": [["Ca", "4e", 0, 0.0832, 0.25], ["Ce", "4e", 0, 0.4164, 0.25], ["I", "8f", 0.1182, 0.2545, 0.1224], ["I", "8f", 0.12, 0.4207, 0.625], ["I", "8f", 0.1337, 0.0834, 0.6232]], "relaxed_in": "r²SCAN+rVV10", "starting_structure": "a guess, made by putting other elements into another crystal's structure, and relaxing or resizing it with learned potentials"}, "values": {"mean_charges_e": {"Ca": 1.51, "Ce": 1.86, "I": -0.56}, "mean_basin_volumes_Å3": {"Ca": 14.4, "Ce": 20.3, "I": 51.5}}, "ground_state": {"method": "r²SCAN+rVV10", "program": "our DFT code", "energy_above_hull_meV_per_atom": 44, "magnetic_order": "none"}, "notes_on_the_results": {"notes": ["The remaining notes are on the crystal's structure and ground state.", "At its size, the gap in r²SCAN+rVV10 is typically 20 to 40% too narrow, by our tests, and can be under half the real one.", "Its Ce comes out tetravalent, with no moment, which is doubtful in a compound without N, O, F or Cl: in our tests Ce was trivalent in all 30 such compounds that had a gap and a measured structure, though most of their formulas ask for that. So the real crystal, if it exists, may have moments on Ce, and then a narrower gap or none, whatever the method's usual error."]}, "run_times": {"this_property": ["Our DFT code, r²SCAN+rVV10 single point with Bader charges (16 atoms, 60 k-points): 2.4 min on 16 vCPUs (Intel Xeon)."]}}